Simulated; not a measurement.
{"formula": "Sr2VN3", "space_group": "Cmce", "property": "phonon spectrum", "method": {"name": "harmonic phonons by finite displacements in r²SCAN", "program": "Our DFT code for the forces and phonopy 4.13 for the interpolation, with our own scripts for the force constants and sums", "known_error": "In our tests of r²SCAN, 11 of 136 crystals with a measured structure had an imaginary mode, and in 7 crystals whose lowest mode was at 20i to 73i cm⁻¹, VASP's lay within 9 cm⁻¹ of it."}, "notes": ["The LO–TO splitting is from Born charges and ε∞ found by perturbation theory in our DFT code with r²SCAN.", "The zone's boundary is listed only where a wave doubles the cell.", "A negative frequency is an imaginary one.", "Wavevectors q are in the reciprocal axes of the conventional cell. After ≡ comes the shortest equivalent one.", "The remaining notes are on the crystal's structure and ground state.", "The gap in r²SCAN is typically 20 to 30% too narrow, by our tests."], "caution": "Some of these results are doubtful; see the notes after them.", "structure": {"cell": {"a": 5.702, "b": 11.004, "c": 12.299}, "sites": [["Sr", "8f", 0, 0.0532, 0.1456], ["Sr", "8f", 0, 0.1391, 0.5775], ["V", "8f", 0, 0.2475, 0.3363], ["N", "8e", 0.25, 0.2872, 0.25], ["N", "8f", 0, 0.0893, 0.3664], ["N", "8f", 0, 0.1605, 0.9536]], "relaxed_in": "r²SCAN", "starting_structure": "a guess, made by putting other elements into another crystal's structure, and relaxing or resizing it with learned potentials"}, "values": {"has_imaginary_modes": null, "highest_frequency_cm-1": 972, "optical_frequencies_at_gamma_cm-1": [26, 41, 60, 76, 79, 87, 95, 95, 97, 103, 105, 123, 126, 126, 129, 137, 139, 152, 157, 160, 160, 160, 160, 163, 169, 185, 197, 208, 222, 222, 224, 226, 236, 259, 262, 272, 275, 278, 293, 344, 346, 358, 361, 373, 379, 381, 405, 406, 422, 422, 424, 463, 468, 509, 511, 513, 519, 721, 724, 724, 726, 737, 745, 750, 818, 835, 849, 956, 972], "frequencies_at_zone_boundary_cm-1": {"q = (0, 0, 1/2)": [19, 19, 42, 42, 54, 54, 83, 83, 86, 86, 96, 96, 103, 103, 120, 120, 131, 131, 141, 141, 146, 146, 146, 146, 159, 159, 175, 175, 191, 191, 211, 211, 240, 240, 253, 253, 256, 256, 277, 277, 280, 280, 351, 351, 355, 355, 375, 375, 396, 396, 414, 414, 429, 429, 464, 464, 511, 511, 516, 516, 725, 725, 732, 732, 740, 740, 826, 826, 847, 847, 972, 972], "q = (1, 0, 0) ≡ (0, 1, 0)": [42, 53, 63, 64, 74, 79, 93, 96, 103, 104, 110, 119, 124, 126, 129, 129, 131, 132, 136, 139, 141, 152, 157, 164, 165, 168, 170, 174, 181, 186, 207, 214, 216, 223, 233, 245, 248, 253, 255, 269, 272, 288, 337, 338, 350, 356, 357, 358, 384, 413, 420, 422, 423, 426, 463, 467, 494, 513, 520, 521, 724, 725, 726, 735, 748, 764, 797, 826, 850, 852, 956, 964], "q = (1, 0, 1/2) ≡ (0, 1, 1/2)": [48, 48, 63, 63, 87, 87, 92, 92, 110, 110, 112, 112, 122, 122, 131, 131, 136, 136, 140, 140, 143, 143, 146, 146, 167, 167, 171, 171, 181, 181, 209, 209, 226, 226, 245, 245, 260, 260, 262, 262, 267, 267, 340, 340, 350, 350, 356, 356, 400, 400, 416, 416, 430, 430, 464, 464, 507, 507, 518, 518, 725, 725, 731, 731, 756, 756, 813, 813, 851, 851, 960, 960], "q = (1/2, 1/2, 1/2)": [74, 74, 81, 81, 89, 89, 94, 94, 106, 106, 111, 111, 115, 115, 126, 126, 139, 139, 143, 143, 151, 151, 158, 158, 176, 176, 182, 182, 199, 199, 202, 202, 252, 252, 259, 259, 299, 299, 304, 304, 306, 306, 312, 312, 341, 341, 342, 342, 405, 405, 408, 408, 431, 431, 434, 434, 521, 521, 525, 525, 727, 727, 739, 739, 756, 756, 782, 782, 926, 926, 927, 927], "q = (1/2, 1/2, 0)": [77, 77, 83, 83, 88, 88, 95, 95, 99, 99, 111, 111, 118, 118, 126, 126, 139, 139, 143, 143, 153, 153, 154, 154, 174, 174, 184, 184, 199, 199, 207, 207, 247, 247, 264, 264, 291, 291, 303, 303, 308, 308, 316, 316, 338, 338, 348, 348, 399, 399, 404, 404, 430, 430, 444, 444, 516, 516, 528, 528, 727, 727, 740, 740, 754, 754, 783, 783, 924, 924, 929, 929]}, "dispersion_cm-1": {"(ζ, 0, 0)": {"ζ = 0": [0, 0, 0, 26, 41, 60, 76, 79, 95, 95, 97, 100, 103, 105, 123, 126, 129, 137, 139, 152, 157, 160, 160, 160, 160, 163, 169, 176, 185, 197, 210, 222, 222, 224, 226, 236, 259, 262, 272, 275, 278, 293, 344, 346, 358, 361, 373, 379, 402, 405, 406, 422, 422, 425, 463, 468, 509, 511, 513, 519, 721, 724, 724, 737, 745, 750, 818, 835, 849, 881, 955, 972], "ζ = 1/2*": [70, 71, 81, 82, 83, 86, 93, 99, 103, 104, 115, 121, 124, 124, 128, 130, 131, 138, 139, 146, 147, 147, 151, 166, 167, 168, 179, 192, 197, 207, 207, 209, 242, 250, 254, 271, 290, 292, 299, 303, 305, 313, 314, 321, 337, 341, 346, 348, 393, 403, 411, 415, 417, 420, 442, 451, 510, 523, 524, 533, 723, 729, 743, 746, 753, 757, 774, 783, 918, 923, 931, 936], "ζ = 1": [42, 53, 63, 64, 74, 79, 93, 96, 103, 104, 110, 119, 124, 126, 129, 129, 131, 132, 136, 139, 141, 152, 157, 164, 165, 168, 170, 174, 181, 186, 207, 214, 216, 223, 233, 245, 248, 253, 255, 269, 272, 288, 337, 338, 350, 356, 357, 358, 384, 413, 420, 422, 423, 426, 463, 467, 494, 513, 520, 521, 724, 725, 726, 735, 748, 764, 797, 826, 850, 852, 956, 964]}, "(0, ζ, 0)": {"ζ = 0": [0, 0, 0, 26, 41, 60, 76, 79, 87, 95, 95, 97, 103, 105, 126, 126, 129, 137, 137, 139, 152, 157, 160, 160, 160, 160, 163, 169, 197, 208, 215, 222, 222, 224, 226, 236, 259, 262, 275, 278, 293, 295, 344, 346, 358, 365, 373, 379, 381, 406, 406, 422, 422, 425, 463, 468, 509, 513, 516, 519, 721, 724, 724, 726, 737, 745, 818, 835, 846, 861, 955, 972], "ζ = 1/2*": [29, 44, 55, 57, 59, 78, 84, 93, 97, 99, 102, 102, 108, 113, 123, 128, 128, 133, 137, 137, 139, 154, 156, 157, 163, 164, 168, 170, 194, 200, 208, 217, 218, 223, 229, 245, 254, 258, 266, 283, 283, 284, 340, 344, 356, 356, 365, 369, 383, 410, 414, 419, 424, 431, 464, 465, 502, 513, 516, 520, 723, 724, 727, 735, 737, 750, 810, 832, 847, 857, 956, 968], "ζ = 1": [42, 53, 63, 64, 74, 79, 93, 96, 103, 104, 110, 119, 124, 126, 129, 129, 131, 132, 136, 139, 141, 152, 157, 164, 165, 168, 170, 174, 181, 186, 207, 214, 216, 223, 233, 245, 248, 253, 255, 269, 272, 288, 337, 338, 350, 356, 357, 358, 384, 413, 420, 422, 423, 426, 463, 467, 494, 513, 520, 521, 724, 725, 726, 735, 748, 764, 797, 826, 850, 852, 956, 964]}, "(0, 0, ζ)": {"ζ = 0": [0, 0, 0, 26, 41, 60, 77, 79, 87, 95, 95, 97, 103, 105, 123, 126, 129, 131, 137, 139, 152, 157, 160, 160, 160, 160, 163, 169, 185, 197, 208, 222, 224, 226, 236, 259, 262, 271, 272, 275, 278, 293, 344, 346, 358, 361, 373, 379, 381, 405, 406, 422, 425, 431, 463, 468, 509, 511, 513, 519, 724, 724, 726, 733, 737, 750, 818, 835, 843, 849, 972, 972], "ζ = 5/24*": [-14, 17, 37, 37, 38, 59, 67, 80, 86, 95, 97, 99, 104, 107, 119, 128, 129, 131, 134, 139, 148, 153, 154, 157, 158, 160, 167, 177, 184, 196, 209, 217, 228, 236, 238, 257, 265, 266, 273, 274, 278, 291, 346, 348, 357, 359, 373, 378, 385, 404, 407, 422, 424, 431, 463, 467, 509, 511, 513, 518, 724, 726, 726, 734, 736, 747, 820, 833, 844, 849, 972, 972], "ζ = 1/4": [-13, 21, 35, 41, 44, 59, 64, 80, 86, 95, 97, 100, 104, 109, 116, 128, 130, 131, 132, 140, 147, 152, 153, 156, 157, 160, 168, 178, 185, 196, 209, 216, 230, 238, 238, 256, 263, 268, 271, 275, 278, 290, 347, 348, 357, 359, 373, 378, 386, 404, 408, 421, 424, 431, 463, 467, 509, 511, 514, 518, 724, 725, 726, 735, 736, 746, 821, 832, 845, 849, 972, 972], "ζ = 1/2": [19, 19, 42, 42, 54, 54, 83, 83, 86, 86, 96, 96, 103, 103, 120, 120, 131, 131, 141, 141, 146, 146, 146, 146, 159, 159, 175, 175, 191, 191, 211, 211, 240, 240, 253, 253, 256, 256, 277, 277, 280, 280, 351, 351, 355, 355, 375, 375, 396, 396, 414, 414, 429, 429, 464, 464, 511, 511, 516, 516, 725, 725, 732, 732, 740, 740, 826, 826, 847, 847, 972, 972]}}, "density_of_states": {"bin_width_cm-1": 50, "percent_of_modes": [1, 11, 18, 12, 6, 9, 6, 4, 10, 1, 5, 0, 0, 0, 7, 3, 2, 2, 2, 2], "percent_imaginary": "<0.1"}, "mean_frequency_cm-1": null, "zero_point_energy_meV_per_atom": null, "vibrational_entropy_J_per_K_mol_atoms": null, "isochoric_heat_capacity_J_per_K_mol_atoms": null}, "ground_state": {"method": "r²SCAN", "program": "our DFT code", "energy_above_hull_meV_per_atom": 0, "magnetic_order": "none"}, "notes_on_the_results": {"notes": ["The force constants are from frozen waves at 6 distinct wavevectors, on a superlattice that is at least 11 Å across. One more wave was calculated, where the interpolation was imaginary.", "It isn't settled whether any mode is imaginary. The lowest calculated mode is 13i cm⁻¹ at q = (0, 0, 1/4). That mode's stiffness is within the calculation's noise of zero. It has 48% of its kinetic energy on Sr, 38% on N and 14% on V, and moves the atoms mostly along a. N moves furthest.", "The optical frequencies at Γ are without the shift of the longitudinal modes, which takes none above the highest.", "The sums over the modes don't count as values, since they need every mode to be real, which is in doubt. With every imaginary mode taken as a real one of the same size, the sums over the zone give a mean frequency of 334 cm⁻¹, a zero-point energy of 62.2 meV per atom, and at 298 K an entropy of 23.3 and a heat capacity of 19.5 J/(K·mol of atoms). The lowest gap in the spectrum runs from 468 to 494 cm⁻¹.", "The dispersion's lines are in the reciprocal axes of the conventional cell, and run from Γ up to the wave that doubles the primitive cell. A point with * is interpolated, which is least sure for the lowest branches, and can make a real mode imaginary. At ζ = 0 the longitudinal modes have their shift for that direction. Here the interpolation may well make the lowest modes too soft."]}, "run_times": {"this_property": ["Our DFT code, r²SCAN single point, 110 runs: from 8 s (24 atoms, 64 k-points) to 3.7 min (96 atoms, 27 k-points) on 16 vCPUs, summing to 1.8 h.", "Our DFT code, r²SCAN DFPT permittivity and Born charges with their ground state (24 atoms, 48 k-points, further k-points of its own for the field's response): 85 s on 16 vCPUs (Intel Xeon).", "phonopy, phonon spectrum and thermal properties from given force constants (24 atoms): 15 s on 4 vCPUs (Intel Xeon).", "phonopy, phonon density of states from given force constants (24 atoms): 5 s on 4 vCPUs (Intel Xeon).", "phonopy, phonon dispersion from given force constants (24 atoms): 2 s on 4 vCPUs (Intel Xeon).", "Together these used 29 vCPU-hours."]}}